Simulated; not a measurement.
{"material": "Pnma LaLuO₃(100) on P4mm BaTiO₃(110)", "family": "junctions of semiconductors and insulators", "design": {"substrate": "BaTiO3", "film": "LaLuO3", "fit": 1}, "method": "One abrupt interface between two stoichiometric slabs in vacuum, at 0 K, with the film strained to the substrate. Indices are on the axes of each space group's standard setting. Each crystal was relaxed beforehand in r²SCAN+rVV10 in VASP. The learned potential PET-MAD ranked its faces and endings, and with D3 chose the arrangement, and but for magnetic metals and some other magnets set the film's thinning and inner displacements and each slab's far face, which DFT holds as they are. r²SCAN+rVV10 in our DFT code (PAW, 480 eV, dipole correction) relaxed up to 6 Å on each side of the interface, and the same atoms of each slab alone, for up to three pairs of endings. The values are those of the pair with the highest work of separation less the cost of its two cuts, which is the potential's less what the bare slabs gain in DFT. Band edges are those of the unstrained bulk crystals in HSE06, plus any spin–orbit shift from r²SCAN in VASP, lined up by the atoms' potentials in each slab's middle, and followed to the interface along any field there.", "check_against_measurements": {"summary": "The valence offsets were compared with published measurements on 103 pairs, whatever face was measured, and the conduction offsets on 40, many of them derived from measured gaps. They were 0.91 and 0.93 eV off (root mean square). Half of the valence offsets were within 0.38 eV, but 19 missed by over 1 eV, and the worst by 3.9 eV. Sorted afterwards, those with a face that is said to be made neutral by a partly filled plane, or with a warning of a field, did no better than predicting no change, and those with a gap of over 6 eV were about 1.2 eV off. The work and the dipole are unchecked. About a fifth of the library was added after this comparison: most of its magnets, ordered alloys and semimetals, every crystal of over 24 atoms, and those with Pr, Nd or a noble gas.", "properties": {"valence offset": {"bar": "missed, with a mean error in a change of 0.92 eV, against a bar of 0.35 and 1.76 for predicting no change", "least_change_taken_as_resolved": "0.95 eV"}, "conduction offset": {"bar": "missed, with a mean error in a change of 0.70 eV, against a bar of 0.35 and 1.42 for predicting no change", "least_change_taken_as_resolved": "0.95 eV"}}}, "known_limit": "Where our DFT code holds a lanthanide's 4f shell in the core, it uses pslibrary's PAW files with an added f projector. That projector was set by agreement with VASP, so a repeat in VASP isn't wholly independent.", "warnings": ["The 4f electrons of Lu are held in the core, as for a trivalent atom, by pslibrary's PAW files with an added f projector that was set by agreement with VASP.", "Nothing tests how far the two crystals would react in time, or whether this interface could be grown. Other faces, endings or oxygen contents can give very different values."], "caution": "Some of these results are doubtful; see the notes after them.", "substrate": {"formula": "BaTiO3", "space_group": "P4mm", "lattice_lengths_A": [3.976, 3.976, 4.038], "face": "(110)", "cells_in_the_ending": 1, "outer_planes_before_relaxing": "O, BaTiO at 1.4 Å, O₂ at 2.8 Å (the cut goes through a plane of O₂, and leaves it partly filled, with O)", "on_the_relaxed_bare_face": "each element's outermost atom lies at a depth of 0.0 Å for O, 1.0 Å for Ba and 1.2 Å for Ti", "hse06_gap_eV": 3.28, "r2scan_rvv10_gap_without_spin_orbit_coupling_eV": 2.21, "spin_orbit_coupling_included": true, "bare_ionisation_energy_eV": 6.91, "bare_electron_affinity_eV": 3.62}, "film": {"formula": "LaLuO3", "space_group": "Pnma", "lattice_lengths_A": [5.956, 8.295, 5.778], "face": "(100)", "cells_in_the_ending": 1, "outer_planes_before_relaxing": "O₂, LaLu₂O at 1.0 Å, LaO at 1.5 Å, O₂ at 2.3 Å", "on_the_relaxed_bare_face": "each element's outermost atom lies at a depth of 0.0 Å for O, 0.6 Å for La and 0.9 Å for Lu", "note": "The lattice lengths are the unstrained crystal's, and the bare levels the strained film's.", "hse06_gap_eV": 6.56, "r2scan_rvv10_gap_without_spin_orbit_coupling_eV": 5.11, "spin_orbit_coupling_included": true, "bare_ionisation_energy_eV": 6.7, "bare_electron_affinity_eV": 0.14}, "fit": "1 cell of LaLuO₃(100) on 2 of BaTiO₃(110), with [001] along [1-10], in 45.4 Å² and 140 atoms; the film is strained by −2.6% and −2.7% in the plane and +2.4% along its normal", "values": {"valence_offset_eV": -0.28, "conduction_offset_eV": 2.99, "work_of_separation_J_per_m2": 2.72, "shortest_distance_across_A": 1.98, "interface_dipole_eV": -0.49, "alignment": "straddling (type I), with the lower conduction edge in BaTiO₃ and the higher valence edge in BaTiO₃"}, "standard_errors": {}, "definitions": {"valence_offset_eV": "The film's valence edge less the substrate's.", "conduction_offset_eV": "The film's conduction edge less the substrate's.", "work_of_separation_J_per_m2": "The energy to part the interface into two relaxed slabs, with the film still strained.", "shortest_distance_across_A": "The shortest distance between an atom of the substrate and one of the film.", "interface_dipole_eV": "How far joining raises the film's levels against the substrate's, from where a common vacuum level puts them."}, "search": ["the learned potential PET-MAD, with D3's dispersion, relaxed 32 placings, and has a work of separation of 2.75 J/m² for this one", "BaTiO₃ ends, before relaxing and in one cell of its face, in O, BaTiO at 1.4 Å, O₂ at 2.8 Å (the cut goes through a plane of O₂, and leaves it partly filled, with O)", "LaLuO₃ ends, before relaxing and in one cell of its face, in O₂, LaLu₂O at 1.0 Å, LaO at 1.5 Å, O₂ at 2.3 Å"], "other_endings": [], "bonding": "shortest distance across 1.98 Å (O–Ti, the film's atom first); contacts within 1.17 times their covalent radii and 0.7 Å of both atoms' shortest: O–Ti 4.4 per nm² at 1.98–2.01 Å, Lu–O 4.4 per nm² at 2.16–2.18 Å, La–O 8.8 per nm² at 2.56–3.06 Å, O–Ba 4.4 per nm² at 2.84–3.27 Å", "structure": {"cell_A": [[0.0, 5.623, 0.0], [-8.076, 0.0, 0.0], [0.0, 0.0, 53.76]], "symbols": "O Ba Ti O O O Ba Ti O O O Ba Ti O O O Ba Ti O O O Ba Ti O O O Ba Ti O O O Ba Ti O O O Ba Ti O O O Ba Ti O O O Ba Ti O O O Ba Ti O O O Ba Ti O O O Ba Ti O O O Ba Ti O O O O La O Lu Lu O La O O O O La O Lu Lu O La O O O O La O Lu Lu O La O O O O La O Lu Lu O La O O O O La O Lu Lu O La O O O O La O Lu Lu O La O O O O La O Lu Lu O La O O", "substrate_atoms": 70, "positions_from_the_learned_potential_A": [[-2.06, 1.4, 6.82], [-4.04, 5.62, 7.84], [-1.98, 2.59, 8.09], [-0.07, 2.93, 8.0], [-2.08, 4.35, 9.33], [-2.05, 1.46, 9.49], [-4.02, 2.79, 10.84], [-1.93, 5.54, 10.8], [-0.09, 5.61, 10.8], [-2.06, 1.41, 12.22], [-2.06, 4.22, 12.22], [-4.03, 0.0, 13.63], [-1.95, 2.81, 13.63], [-0.08, 2.81, 13.63], [-2.06, 4.22, 15.04], [-2.06, 1.41, 15.04], [-4.03, 2.81, 16.44], [-1.95, 0.0, 16.44], [-0.08, 0.0, 16.44], [-2.06, 1.41, 17.85], [-2.06, 4.22, 17.85], [-4.03, 0.0, 19.25], [-1.95, 2.81, 19.25], [-0.08, 2.81, 19.25], [-2.07, 4.22, 20.68], [-2.06, 1.41, 20.67], [-4.03, 2.82, 22.06], [-1.96, 5.62, 22.05], [-0.1, 5.61, 22.08], [-2.05, 1.45, 23.46], [-2.13, 4.27, 23.51], [-4.03, 5.6, 24.89], [-1.99, 2.78, 24.87], [-0.1, 2.99, 24.9], [-1.78, 1.41, 26.17], [-6.1, 1.4, 6.82], [-0.0, 5.62, 7.84], [-6.02, 2.59, 8.09], [-4.11, 2.93, 8.0], [-6.12, 4.35, 9.33], [-6.09, 1.46, 9.49], [-8.06, 2.79, 10.84], [-5.97, 5.54, 10.8], [-4.13, 5.61, 10.8], [-6.1, 1.41, 12.22], [-6.1, 4.22, 12.22], [-8.06, 0.0, 13.63], [-5.99, 2.81, 13.63], [-4.12, 2.81, 13.63], [-6.1, 4.22, 15.04], [-6.1, 1.41, 15.04], [-8.06, 2.81, 16.44], [-5.99, 0.0, 16.44], [-4.12, 0.0, 16.44], [-6.1, 1.41, 17.85], [-6.1, 4.22, 17.85], [-8.06, 0.0, 19.25], [-5.99, 2.81, 19.25], [-4.12, 2.81, 19.25], [-6.1, 4.21, 20.69], [-6.11, 1.4, 20.67], [-8.06, 2.82, 22.07], [-5.97, 0.01, 22.05], [-4.13, 0.02, 22.07], [-6.12, 1.41, 23.45], [-6.04, 4.23, 23.53], [-8.07, 5.62, 24.79], [-5.96, 2.79, 24.89], [-4.1, 2.68, 24.94], [-6.39, 1.45, 26.17], [-6.21, 2.1, 46.94], [-1.9, 2.1, 46.93], [-4.06, 2.83, 46.35], [-0.02, 5.05, 46.45], [-1.94, 0.18, 46.0], [-6.18, 0.18, 46.0], [-4.06, 0.55, 45.9], [-0.02, 2.87, 45.84], [-5.56, 4.02, 44.83], [-2.56, 4.02, 44.83], [-6.54, 1.09, 44.16], [-1.58, 1.09, 44.15], [-4.06, 5.56, 43.4], [-0.02, 3.56, 43.35], [-2.03, 2.89, 43.03], [-6.08, 2.89, 43.02], [-4.06, 2.21, 42.73], [-0.02, 0.15, 42.62], [-5.59, 4.63, 41.82], [-2.52, 4.62, 41.81], [-6.56, 1.81, 41.14], [-1.55, 1.82, 41.14], [-4.07, 2.96, 40.3], [-0.03, 5.02, 40.26], [-2.05, 0.06, 39.95], [-6.09, 0.06, 39.95], [-4.07, 0.73, 39.65], [-0.03, 2.78, 39.6], [-5.61, 3.94, 38.76], [-2.55, 3.93, 38.76], [-6.58, 1.12, 38.1], [-1.57, 1.13, 38.1], [-4.07, 5.59, 37.26], [-0.03, 3.54, 37.21], [-2.05, 2.87, 36.9], [-6.08, 2.87, 36.9], [-4.07, 2.21, 36.6], [-0.03, 0.15, 36.56], [-5.59, 4.63, 35.72], [-2.52, 4.62, 35.72], [-6.56, 1.81, 35.04], [-1.55, 1.82, 35.04], [-4.07, 2.96, 34.21], [-0.03, 5.02, 34.16], [-2.05, 0.06, 33.86], [-6.09, 0.06, 33.86], [-4.07, 0.73, 33.56], [-0.03, 2.78, 33.5], [-5.61, 3.94, 32.66], [-2.55, 3.93, 32.66], [-6.57, 1.13, 32.02], [-1.57, 1.12, 32.02], [-4.07, 5.6, 31.13], [-0.03, 3.54, 31.13], [-2.07, 2.86, 30.8], [-6.07, 2.86, 30.8], [-4.07, 2.18, 30.42], [-0.03, 0.16, 30.47], [-5.61, 4.6, 29.62], [-2.54, 4.59, 29.62], [-6.63, 1.77, 29.04], [-1.52, 1.78, 29.03], [-4.05, 2.92, 27.91], [-0.03, 5.08, 28.03], [-2.07, 0.06, 27.83], [-6.07, 0.08, 27.83], [-4.07, 0.69, 27.65], [-0.03, 2.81, 27.46], [-5.89, 4.01, 26.47], [-2.28, 3.99, 26.48]], "relaxed_positions_A": [[-2.06, 1.4, 6.82], [-4.04, 5.62, 7.84], [-1.98, 2.59, 8.09], [-0.07, 2.93, 8.0], [-2.08, 4.35, 9.33], [-2.05, 1.46, 9.49], [-4.02, 2.79, 10.84], [-1.93, 5.54, 10.8], [-0.09, 5.61, 10.8], [-2.06, 1.41, 12.22], [-2.06, 4.22, 12.22], [-4.03, 0.0, 13.63], [-1.95, 2.81, 13.63], [-0.08, 2.81, 13.63], [-2.06, 4.22, 15.04], [-2.06, 1.41, 15.04], [-4.03, 2.81, 16.44], [-1.95, 0.0, 16.44], [-0.08, 0.0, 16.44], [-2.06, 1.41, 17.85], [-2.06, 4.22, 17.85], [-4.03, 0.0, 19.25], [-1.95, 2.81, 19.25], [-0.08, 2.81, 19.25], [-2.07, 4.22, 20.67], [-2.06, 1.42, 20.65], [-4.03, 2.82, 22.06], [-1.96, 5.62, 22.06], [-0.1, 5.61, 22.07], [-2.05, 1.44, 23.44], [-2.12, 4.28, 23.49], [-4.03, 5.61, 24.89], [-1.99, 2.78, 24.89], [-0.1, 2.99, 24.89], [-1.79, 1.41, 26.16], [-6.1, 1.4, 6.82], [-0.0, 5.62, 7.84], [-6.02, 2.59, 8.09], [-4.11, 2.93, 8.0], [-6.12, 4.35, 9.33], [-6.09, 1.46, 9.49], [-8.06, 2.79, 10.84], [-5.97, 5.54, 10.8], [-4.13, 5.61, 10.8], [-6.1, 1.41, 12.22], [-6.1, 4.22, 12.22], [-8.06, 0.0, 13.63], [-5.99, 2.81, 13.63], [-4.12, 2.81, 13.63], [-6.1, 4.22, 15.04], [-6.1, 1.41, 15.04], [-8.06, 2.81, 16.44], [-5.99, 0.0, 16.44], [-4.12, 0.0, 16.44], [-6.1, 1.41, 17.85], [-6.1, 4.22, 17.85], [-8.06, 0.0, 19.25], [-5.99, 2.81, 19.25], [-4.12, 2.81, 19.25], [-6.1, 4.21, 20.67], [-6.11, 1.4, 20.65], [-8.06, 2.82, 22.07], [-5.97, 0.01, 22.06], [-4.12, 0.02, 22.06], [-6.12, 1.4, 23.44], [-6.05, 4.23, 23.51], [-8.07, 5.62, 24.79], [-5.95, 2.79, 24.9], [-4.1, 2.69, 24.91], [-6.37, 1.45, 26.16], [-6.21, 2.09, 46.94], [-1.9, 2.09, 46.93], [-4.05, 2.83, 46.35], [-0.02, 5.05, 46.45], [-1.94, 0.18, 46.0], [-6.17, 0.18, 46.0], [-4.05, 0.55, 45.9], [-0.02, 2.87, 45.83], [-5.55, 4.02, 44.82], [-2.55, 4.02, 44.83], [-6.53, 1.09, 44.16], [-1.58, 1.08, 44.15], [-4.05, 5.56, 43.4], [-0.02, 3.56, 43.35], [-2.03, 2.89, 43.02], [-6.08, 2.89, 43.02], [-4.05, 2.21, 42.73], [-0.02, 0.15, 42.62], [-5.59, 4.63, 41.81], [-2.52, 4.62, 41.81], [-6.55, 1.81, 41.14], [-1.54, 1.81, 41.14], [-4.06, 2.96, 40.3], [-0.03, 5.01, 40.26], [-2.04, 0.06, 39.95], [-6.08, 0.06, 39.95], [-4.06, 0.73, 39.65], [-0.02, 2.78, 39.6], [-5.61, 3.94, 38.76], [-2.54, 3.93, 38.76], [-6.58, 1.12, 38.1], [-1.57, 1.12, 38.1], [-4.06, 5.59, 37.25], [-0.02, 3.54, 37.21], [-2.04, 2.87, 36.9], [-6.08, 2.87, 36.9], [-4.06, 2.2, 36.6], [-0.03, 0.15, 36.55], [-5.59, 4.63, 35.72], [-2.52, 4.62, 35.71], [-6.55, 1.81, 35.04], [-1.54, 1.81, 35.04], [-4.06, 2.96, 34.2], [-0.03, 5.01, 34.16], [-2.04, 0.06, 33.85], [-6.08, 0.06, 33.85], [-4.06, 0.73, 33.55], [-0.02, 2.78, 33.5], [-5.61, 3.94, 32.66], [-2.54, 3.93, 32.66], [-6.55, 1.12, 32.0], [-1.58, 1.11, 32.0], [-4.07, 5.59, 31.14], [-0.03, 3.52, 31.1], [-2.06, 2.86, 30.81], [-6.07, 2.86, 30.81], [-4.07, 2.19, 30.42], [-0.03, 0.15, 30.47], [-5.61, 4.57, 29.6], [-2.53, 4.57, 29.61], [-6.6, 1.77, 29.02], [-1.54, 1.78, 29.01], [-4.05, 2.9, 27.96], [-0.03, 5.1, 28.01], [-2.07, 0.06, 27.83], [-6.06, 0.07, 27.83], [-4.07, 0.68, 27.65], [-0.02, 2.81, 27.47], [-5.89, 4.02, 26.45], [-2.28, 3.99, 26.46]], "largest_force_eV_per_A": 0.043}, "notes_on_the_results": {"warnings": ["BaTiO₃'s bare levels, and so the dipole, are those of its partly filled plane, and may be far from a real surface's. So may the line-up, where the crystals hardly bond."]}, "run_times": ["structure search with the learned potential PET-MAD and D3 (140 atoms): 392 s on 16 vCPUs (AMD EPYC).", "r²SCAN+rVV10 potentials and edges of a bulk crystal in our DFT code (5 atoms): 7 s on 16 vCPUs (Intel Xeon).", "HSE06 band edges of a bulk crystal in our DFT code (5 atoms): 14 s on 16 vCPUs (Intel Xeon).", "r²SCAN+rVV10 potentials and edges of a bulk crystal in our DFT code (20 atoms): 13 s on 16 vCPUs (AMD EPYC).", "HSE06 band edges of a bulk crystal in our DFT code (20 atoms): 108 s on 60 vCPUs (AMD EPYC).", "r²SCAN+rVV10 relaxation of a slab in our DFT code, 2 runs (70 to 140 atoms): 292 to 1,183 s each on 16 vCPUs (AMD EPYC, Intel Xeon).", "r²SCAN+rVV10 single point of a slab in our DFT code, 2 runs (70 to 140 atoms): 226 to 959 s each on 16 vCPUs (Intel Xeon).", "r²SCAN+rVV10 relaxation of a slab in our DFT code (70 atoms): 46 s on 16 vCPUs (AMD EPYC).", "r²SCAN+rVV10 single point of a slab in our DFT code (70 atoms): 54 s on 16 vCPUs (Intel Xeon)."]}